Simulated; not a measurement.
{"material": "Fm-3m K₂S(111) on I4/mmm Ba₂PbO₄(001)", "family": "junctions of semiconductors and insulators", "design": {"substrate": "Ba2PbO4", "film": "K2S", "fit": 1}, "method": "One abrupt interface between two stoichiometric slabs in vacuum, at 0 K, with the film strained to the substrate. Indices are on the axes of each space group's standard setting. Each crystal was relaxed beforehand in r²SCAN+rVV10 in VASP. The learned potential PET-MAD ranked its faces and endings, and with D3 chose the arrangement, and but for magnetic metals and some other magnets set the film's thinning and inner displacements and each slab's far face, which DFT holds as they are. r²SCAN+rVV10 in our DFT code (PAW, 480 eV, dipole correction) relaxed up to 6 Å on each side of the interface, and the same atoms of each slab alone, for up to three pairs of endings. The values are those of the pair with the highest work of separation less the cost of its two cuts, which is the potential's less what the bare slabs gain in DFT. Band edges are those of the unstrained bulk crystals in HSE06, plus any spin–orbit shift from r²SCAN in VASP, lined up by the atoms' potentials in each slab's middle, and followed to the interface along any field there.", "check_against_measurements": {"summary": "The valence offsets were compared with published measurements on 103 pairs, whatever face was measured, and the conduction offsets on 40, many of them derived from measured gaps. They were 0.91 and 0.93 eV off (root mean square). Half of the valence offsets were within 0.38 eV, but 19 missed by over 1 eV, and the worst by 3.9 eV. Sorted afterwards, those with a face that is said to be made neutral by a partly filled plane, or with a warning of a field, did no better than predicting no change, and those with a gap of over 6 eV were about 1.2 eV off. The work and the dipole are unchecked. About a fifth of the library was added after this comparison: most of its magnets, ordered alloys and semimetals, every crystal of over 24 atoms, and those with Pr, Nd or a noble gas.", "properties": {"valence offset": {"bar": "missed, with a mean error in a change of 0.92 eV, against a bar of 0.35 and 1.76 for predicting no change", "least_change_taken_as_resolved": "0.95 eV"}, "conduction offset": {"bar": "missed, with a mean error in a change of 0.70 eV, against a bar of 0.35 and 1.42 for predicting no change", "least_change_taken_as_resolved": "0.95 eV"}}}, "known_limit": "Our DFT code often warns that a k-mesh, which is shifted off Γ, lacks the crystal's symmetry. For 107 bulk crystals with that warning, the HSE06 gaps were within 0.1 eV of VASP's. Its effect on the slabs is untested.", "warnings": ["Nothing tests how far the two crystals would react in time, or whether this interface could be grown. Other faces, endings or oxygen contents can give very different values."], "substrate": {"formula": "Ba2PbO4", "space_group": "I4/mmm", "lattice_lengths_A": [4.31, 4.31, 13.245], "face": "(001)", "cells_in_the_ending": 1, "outer_planes_before_relaxing": "BaO, PbO₂ at 2.2 Å", "on_the_relaxed_bare_face": "each element's outermost atom lies at a depth of 0.0 Å for O, 0.2 Å for Ba and 2.1 Å for Pb", "hse06_gap_eV": 2.41, "r2scan_rvv10_gap_without_spin_orbit_coupling_eV": 1.74, "spin_orbit_coupling_included": true, "bare_ionisation_energy_eV": 4.82, "bare_electron_affinity_eV": 2.41}, "film": {"formula": "K2S", "space_group": "Fm-3m", "lattice_lengths_A": [7.365, 7.365, 7.365], "face": "(111)", "cells_in_the_ending": 1, "outer_planes_before_relaxing": "K, S at 1.1 Å, K at 2.1 Å", "on_the_relaxed_bare_face": "each element's outermost atom lies at a depth of 0.0 Å for K and 1.2 Å for S", "note": "The lattice lengths are the unstrained crystal's, and the bare levels the strained film's.", "hse06_gap_eV": 3.36, "r2scan_rvv10_gap_without_spin_orbit_coupling_eV": 2.68, "spin_orbit_coupling_included": false, "bare_ionisation_energy_eV": 3.51, "bare_electron_affinity_eV": 0.16}, "fit": "5 cells of K₂S(111) on 6 of Ba₂PbO₄(001), with [1-21] along [010], in 111.5 Å² and 201 atoms; the film is strained by −0.7% and −4.4% in the plane and +2.5% along its normal", "values": {"valence_offset_eV": 0.48, "conduction_offset_eV": 1.43, "work_of_separation_J_per_m2": 0.49, "shortest_distance_across_A": 2.52, "interface_dipole_eV": -0.82, "alignment": "staggered (type II), with the lower conduction edge in Ba₂PbO₄ and the higher valence edge in K₂S"}, "standard_errors": {}, "definitions": {"valence_offset_eV": "The film's valence edge less the substrate's.", "conduction_offset_eV": "The film's conduction edge less the substrate's.", "work_of_separation_J_per_m2": "The energy to part the interface into two relaxed slabs, with the film still strained.", "shortest_distance_across_A": "The shortest distance between an atom of the substrate and one of the film.", "interface_dipole_eV": "How far joining raises the film's levels against the substrate's, from where a common vacuum level puts them."}, "search": ["the learned potential PET-MAD, with D3's dispersion, relaxed 32 placings, and has a work of separation of 0.56 J/m² for this one", "Ba₂PbO₄ ends, before relaxing and in one cell of its face, in BaO, PbO₂ at 2.2 Å", "K₂S ends, before relaxing and in one cell of its face, in K, S at 1.1 Å, K at 2.1 Å"], "other_endings": [], "bonding": "shortest distance across 2.52 Å (K–O, the film's atom first); contacts within 1.17 times their covalent radii and 0.7 Å of both atoms' shortest: K–O 4.5 per nm² at 2.52–2.65 Å, K–Ba 0.9 per nm² at 3.33 Å, S–Ba 3.6 per nm² at 3.58–3.61 Å", "structure": {"cell_A": [[-8.621, 0.0, 0.0], [-4.31, -12.931, 0.0], [0.0, 0.0, 53.76]], "symbols": "O Ba Pb O O Ba O O Ba Pb O O Ba O O Ba Pb O O Ba O O Ba Pb O O Ba O O Ba Pb O O Ba O O Ba Pb O O Ba O O Ba Pb O O Ba O O Ba Pb O O Ba O O Ba Pb O O Ba O O Ba Pb O O Ba O O Ba Pb O O Ba O O Ba Pb O O Ba O O Ba Pb O O Ba O O Ba Pb O O Ba O O Ba Pb O O Ba O O Ba Pb O O Ba O O Ba Pb O O Ba O O Ba Pb O O Ba O K S K K S K K S K K S K K S K K S K K S K K S K K S K K S K K S K K S K K S K K S K K S K K S K K S K K S K K S K K S K K S K K S K K S K K S K K S K", "substrate_atoms": 126, "positions_from_the_learned_potential_A": [[-8.63, -8.62, 7.16], [-6.47, -6.47, 7.38], [-4.31, -4.31, 9.29], [-6.47, -4.31, 9.28], [-4.32, -6.46, 9.28], [-6.47, -6.47, 11.21], [-4.31, -4.3, 11.44], [-6.47, -6.47, 13.74], [-4.31, -4.31, 13.99], [-6.47, -6.47, 15.9], [-4.31, -6.47, 15.9], [-6.47, -4.31, 15.9], [-8.62, -8.62, 17.82], [-6.47, -6.47, 18.07], [-8.83, -8.71, 20.42], [-6.48, -6.42, 20.58], [-8.63, -8.61, 22.58], [-6.46, -8.66, 22.32], [-8.62, -6.46, 22.47], [-6.38, -6.43, 24.37], [-4.05, -4.31, 24.58], [-8.63, -4.31, 7.16], [-6.47, -2.16, 7.38], [-8.62, -12.93, 9.29], [-6.47, -0.0, 9.28], [-4.32, -2.15, 9.28], [-6.47, -2.16, 11.21], [-8.62, -12.92, 11.44], [-6.47, -2.16, 13.74], [-4.31, -0.0, 13.99], [-6.47, -2.16, 15.9], [-4.31, -2.16, 15.9], [-6.47, -0.0, 15.9], [-8.62, -4.31, 17.82], [-6.47, -2.16, 18.07], [-8.4, -4.35, 20.34], [-6.47, -2.21, 20.57], [-8.64, -4.3, 22.48], [-6.45, -4.31, 22.72], [-8.62, -2.15, 22.34], [-6.37, -2.18, 24.34], [-4.6, -0.15, 24.68], [-4.32, -8.62, 7.16], [-10.78, -6.47, 7.38], [-8.62, -4.31, 9.29], [-2.16, -4.31, 9.28], [-8.63, -6.46, 9.28], [-2.16, -6.47, 11.21], [-8.62, -4.3, 11.44], [-10.78, -6.47, 13.74], [-8.62, -4.31, 13.99], [-2.16, -6.47, 15.9], [-8.62, -6.47, 15.9], [-2.16, -4.31, 15.9], [-4.31, -8.62, 17.82], [-2.16, -6.47, 18.07], [-4.1, -8.75, 20.42], [-10.76, -6.56, 20.58], [-4.29, -8.64, 22.57], [-10.77, -8.63, 22.91], [-4.3, -6.48, 22.48], [-2.16, -6.38, 24.46], [-8.97, -4.25, 24.57], [-4.32, -4.31, 7.16], [-2.16, -2.16, 7.38], [-4.31, -12.93, 9.29], [-2.16, -0.0, 9.28], [-8.63, -2.15, 9.28], [-2.16, -2.16, 11.21], [-4.31, -12.92, 11.44], [-2.16, -2.16, 13.74], [-0.0, -0.0, 13.99], [-2.16, -2.16, 15.9], [-8.62, -2.16, 15.9], [-2.16, -0.0, 15.9], [-4.31, -4.31, 17.82], [-2.16, -2.16, 18.07], [-4.55, -4.31, 20.33], [-2.16, -2.07, 20.58], [-4.28, -4.31, 22.44], [-2.16, -4.32, 22.16], [-4.29, -2.15, 22.47], [-2.17, -2.21, 24.46], [-8.31, -0.3, 24.67], [-8.63, -12.93, 7.16], [-6.47, -10.78, 7.38], [-4.31, -8.62, 9.29], [-6.47, -8.62, 9.28], [-4.32, -10.77, 9.28], [-6.47, -10.78, 11.21], [-4.31, -8.61, 11.44], [-6.47, -10.78, 13.74], [-4.31, -8.62, 13.99], [-6.47, -10.78, 15.9], [-4.31, -10.78, 15.9], [-6.47, -8.62, 15.9], [-8.62, -12.93, 17.82], [-6.47, -10.78, 18.07], [-8.42, -12.81, 20.41], [-6.45, -10.8, 20.61], [-8.59, -12.91, 22.55], [-6.46, -12.92, 22.87], [-8.63, -10.76, 22.83], [-6.51, -10.45, 24.55], [-4.63, -8.47, 24.69], [-4.32, -12.93, 7.16], [-10.78, -10.78, 7.38], [-8.62, -8.62, 9.29], [-10.78, -8.62, 9.28], [-8.63, -10.77, 9.28], [-10.78, -10.78, 11.21], [-8.62, -8.61, 11.44], [-10.78, -10.78, 13.74], [-8.62, -8.62, 13.99], [-10.78, -10.78, 15.9], [-8.62, -10.78, 15.9], [-10.78, -8.62, 15.9], [-12.93, -12.93, 17.82], [-10.78, -10.78, 18.07], [-4.5, -12.78, 20.41], [-10.77, -10.75, 20.61], [-0.01, -0.01, 22.57], [-10.76, -12.92, 22.34], [-4.29, -10.8, 22.86], [-10.81, -11.12, 24.54], [-8.29, -8.37, 24.69], [-8.22, -6.95, 46.6], [-9.63, -4.36, 45.46], [-2.42, -1.78, 44.32], [-9.68, -4.37, 42.23], [-2.47, -1.78, 41.13], [-8.19, -6.96, 40.01], [-2.49, -1.78, 37.89], [-8.22, -6.96, 36.77], [-9.63, -4.37, 35.65], [-8.24, -6.96, 33.54], [-9.65, -4.37, 32.41], [-2.44, -1.8, 31.26], [-9.64, -4.36, 29.08], [-6.78, -4.38, 28.08], [-8.29, -7.23, 27.04], [-3.91, -9.54, 46.6], [-5.32, -6.95, 45.46], [-6.73, -4.36, 44.32], [-5.37, -6.96, 42.23], [-6.78, -4.37, 41.13], [-3.88, -9.54, 40.01], [-6.8, -4.37, 37.89], [-3.91, -9.54, 36.77], [-5.32, -6.96, 35.65], [-3.93, -9.54, 33.54], [-5.34, -6.96, 32.41], [-6.76, -4.37, 31.26], [-5.43, -6.96, 29.19], [-2.48, -6.9, 28.11], [-3.98, -9.29, 27.05], [-8.22, -1.78, 46.6], [-5.32, -12.12, 45.46], [-6.73, -9.53, 44.32], [-5.37, -12.13, 42.23], [-6.78, -9.54, 41.13], [-8.19, -1.78, 40.01], [-6.8, -9.54, 37.89], [-8.22, -1.78, 36.77], [-5.32, -12.13, 35.65], [-8.24, -1.78, 33.54], [-5.34, -12.13, 32.41], [-6.75, -9.56, 31.28], [-5.38, -12.14, 29.19], [-11.12, -12.0, 28.1], [-8.3, -1.54, 27.0], [-8.22, -12.12, 46.6], [-9.63, -9.53, 45.46], [-2.42, -6.95, 44.32], [-9.68, -9.54, 42.23], [-2.47, -6.96, 41.13], [-8.19, -12.13, 40.01], [-2.49, -6.96, 37.89], [-8.22, -12.13, 36.77], [-9.63, -9.54, 35.65], [-8.24, -12.13, 33.54], [-9.65, -9.54, 32.41], [-2.44, -6.93, 31.27], [-9.7, -9.53, 29.2], [-6.8, -9.68, 28.12], [-8.29, -12.34, 27.06], [-3.91, -4.36, 46.6], [-5.32, -1.77, 45.46], [-11.04, -12.12, 44.32], [-5.37, -1.78, 42.23], [-11.09, -12.13, 41.13], [-3.88, -4.37, 40.01], [-11.11, -12.13, 37.89], [-3.91, -4.37, 36.77], [-5.32, -1.78, 35.65], [-3.93, -4.37, 33.54], [-5.34, -1.78, 32.41], [-11.06, -12.11, 31.27], [-5.44, -1.79, 29.18], [-2.49, -1.82, 28.11], [-3.95, -4.36, 27.09]], "relaxed_positions_A": [[-8.63, -8.62, 7.16], [-6.47, -6.47, 7.38], [-4.31, -4.31, 9.29], [-6.47, -4.31, 9.28], [-4.32, -6.46, 9.28], [-6.47, -6.47, 11.21], [-4.31, -4.3, 11.44], [-6.47, -6.47, 13.74], [-4.31, -4.31, 13.99], [-6.47, -6.47, 15.9], [-4.31, -6.47, 15.9], [-6.47, -4.31, 15.9], [-8.62, -8.62, 17.82], [-6.47, -6.47, 18.07], [-8.82, -8.71, 20.41], [-6.48, -6.41, 20.6], [-8.63, -8.6, 22.57], [-6.46, -8.64, 22.34], [-8.62, -6.46, 22.43], [-6.37, -6.42, 24.38], [-4.07, -4.31, 24.56], [-8.63, -4.31, 7.16], [-6.47, -2.16, 7.38], [-8.62, -12.93, 9.29], [-6.47, -0.0, 9.28], [-4.32, -2.15, 9.28], [-6.47, -2.16, 11.21], [-8.62, -12.92, 11.44], [-6.47, -2.16, 13.74], [-4.31, 0.0, 13.99], [-6.47, -2.16, 15.9], [-4.31, -2.16, 15.9], [-6.47, 0.0, 15.9], [-8.62, -4.31, 17.82], [-6.47, -2.16, 18.07], [-8.39, -4.33, 20.34], [-6.47, -2.22, 20.6], [-8.65, -4.31, 22.47], [-6.46, -4.31, 22.7], [-8.62, -2.16, 22.38], [-6.36, -2.2, 24.37], [-4.59, -0.14, 24.66], [-4.32, -8.62, 7.16], [-10.78, -6.47, 7.38], [-8.62, -4.31, 9.29], [-2.16, -4.31, 9.28], [-8.63, -6.46, 9.28], [-2.16, -6.47, 11.21], [-8.62, -4.3, 11.44], [-10.78, -6.47, 13.74], [-8.62, -4.31, 13.99], [-2.16, -6.47, 15.9], [-8.62, -6.47, 15.9], [-2.16, -4.31, 15.9], [-4.31, -8.62, 17.82], [-2.16, -6.47, 18.07], [-4.11, -8.74, 20.41], [-10.77, -6.58, 20.6], [-4.29, -8.64, 22.56], [-10.78, -8.62, 22.83], [-4.3, -6.48, 22.47], [-2.15, -6.4, 24.47], [-8.96, -4.29, 24.56], [-4.32, -4.31, 7.16], [-2.16, -2.16, 7.38], [-4.31, -12.93, 9.29], [-2.16, -0.0, 9.28], [-8.63, -2.15, 9.28], [-2.16, -2.16, 11.21], [-4.31, -12.92, 11.44], [-2.16, -2.16, 13.74], [0.0, 0.0, 13.99], [-2.16, -2.16, 15.9], [-8.62, -2.16, 15.9], [-2.16, 0.0, 15.9], [-4.31, -4.31, 17.82], [-2.16, -2.16, 18.07], [-4.56, -4.31, 20.32], [-2.15, -2.05, 20.6], [-4.28, -4.31, 22.44], [-2.17, -4.31, 22.15], [-4.3, -2.15, 22.46], [-2.16, -2.22, 24.46], [-8.32, -0.28, 24.66], [-8.63, -12.93, 7.16], [-6.47, -10.78, 7.38], [-4.31, -8.62, 9.29], [-6.47, -8.62, 9.28], [-4.32, -10.77, 9.28], [-6.47, -10.78, 11.21], [-4.31, -8.61, 11.44], [-6.47, -10.78, 13.74], [-4.31, -8.62, 13.99], [-6.47, -10.78, 15.9], [-4.31, -10.78, 15.9], [-6.47, -8.62, 15.9], [-8.62, -12.93, 17.82], [-6.47, -10.78, 18.07], [-8.43, -12.82, 20.4], [-6.45, -10.82, 20.64], [-8.6, -12.91, 22.55], [-6.47, -12.92, 22.81], [-8.63, -10.76, 22.77], [-6.51, -10.44, 24.55], [-4.61, -8.49, 24.67], [-4.32, -12.93, 7.16], [-10.78, -10.78, 7.38], [-8.62, -8.62, 9.29], [-10.78, -8.62, 9.28], [-8.63, -10.77, 9.28], [-10.78, -10.78, 11.21], [-8.62, -8.61, 11.44], [-10.78, -10.78, 13.74], [-8.62, -8.62, 13.99], [-10.78, -10.78, 15.9], [-8.62, -10.78, 15.9], [-10.78, -8.62, 15.9], [-12.93, -12.93, 17.82], [-10.78, -10.78, 18.07], [-4.5, -12.82, 20.4], [-10.77, -10.74, 20.64], [-0.01, -0.02, 22.56], [-10.77, -12.92, 22.35], [-4.3, -10.8, 22.79], [-10.81, -11.13, 24.55], [-8.32, -8.37, 24.67], [-8.22, -6.94, 46.55], [-9.64, -4.35, 45.41], [-2.43, -1.77, 44.28], [-9.69, -4.36, 42.18], [-2.48, -1.77, 41.08], [-8.2, -6.95, 39.96], [-2.5, -1.78, 37.85], [-8.22, -6.95, 36.72], [-9.63, -4.36, 35.6], [-8.25, -6.95, 33.49], [-9.66, -4.36, 32.37], [-2.45, -1.79, 31.24], [-9.64, -4.35, 29.08], [-6.8, -4.37, 27.95], [-8.29, -7.19, 27.01], [-3.91, -9.53, 46.55], [-5.33, -6.94, 45.41], [-6.74, -4.35, 44.28], [-5.38, -6.95, 42.18], [-6.79, -4.36, 41.08], [-3.89, -9.53, 39.96], [-6.81, -4.36, 37.85], [-3.91, -9.53, 36.72], [-5.32, -6.95, 35.6], [-3.94, -9.53, 33.49], [-5.35, -6.95, 32.37], [-6.76, -4.36, 31.23], [-5.43, -6.95, 29.16], [-2.48, -6.89, 28.03], [-3.98, -9.3, 27.03], [-8.22, -1.77, 46.55], [-5.33, -12.11, 45.41], [-6.74, -9.52, 44.28], [-5.38, -12.12, 42.18], [-6.79, -9.53, 41.08], [-8.2, -1.78, 39.96], [-6.81, -9.53, 37.85], [-8.22, -1.77, 36.72], [-5.32, -12.12, 35.6], [-8.25, -1.78, 33.49], [-5.35, -12.12, 32.37], [-6.76, -9.55, 31.25], [-5.38, -12.13, 29.18], [-11.12, -11.98, 28.02], [-8.3, -1.54, 26.99], [-8.22, -12.11, 46.55], [-9.64, -9.52, 45.41], [-2.43, -6.94, 44.28], [-9.69, -9.53, 42.18], [-2.48, -6.95, 41.08], [-8.2, -12.12, 39.96], [-2.5, -6.95, 37.85], [-8.22, -12.12, 36.72], [-9.63, -9.53, 35.6], [-8.25, -12.12, 33.49], [-9.66, -9.53, 32.37], [-2.45, -6.93, 31.24], [-9.7, -9.52, 29.18], [-6.81, -9.67, 28.03], [-8.28, -12.32, 27.04], [-3.91, -4.35, 46.55], [-5.33, -1.76, 45.41], [-11.05, -12.11, 44.28], [-5.38, -1.77, 42.18], [-11.1, -12.12, 41.08], [-3.89, -4.36, 39.96], [-11.12, -12.12, 37.85], [-3.91, -4.36, 36.72], [-5.32, -1.78, 35.6], [-3.94, -4.36, 33.49], [-5.35, -1.77, 32.37], [-11.07, -12.1, 31.25], [-5.43, -1.77, 29.16], [-2.49, -1.82, 28.03], [-3.94, -4.35, 27.08]], "largest_force_eV_per_A": 0.049}, "run_times": ["structure search with the learned potential PET-MAD and D3 (201 atoms): 402 s on 16 vCPUs (AMD EPYC).", "r²SCAN+rVV10 potentials and edges of a bulk crystal in our DFT code, 2 runs (3 to 7 atoms): 9 to 11 s each on 16 vCPUs (AMD EPYC, Intel Xeon).", "HSE06 band edges of a bulk crystal in our DFT code, 2 runs (3 to 7 atoms): 8 to 12 s each on 16 vCPUs (AMD EPYC, Intel Xeon).", "r²SCAN+rVV10 relaxation of a slab in our DFT code, 3 runs (75 to 201 atoms): 34 to 852 s each on 16 vCPUs (AMD EPYC).", "r²SCAN+rVV10 single point of a slab in our DFT code, 3 runs (75 to 201 atoms): 71 to 432 s each on 16 vCPUs (AMD EPYC, Intel Xeon)."]}